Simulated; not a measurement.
{"formula": "La10Si3Sb3", "space_group": "P-62m", "property": "orbital make-up of the electronic states", "method": {"name": "r²SCAN, with Löwdin's projections of the states", "program": "our DFT code", "known_error": "In our tests on 61 crystals, our DFT code and VASP agreed within 0.05 eV on a centre and 1 point on a share nine times in ten, but another choice of orbitals often changes a share by 10 to 60% of itself, and typically moves a centre by 0.1 eV, or by 0.3 for an early metal's d and 0.7 for a metal's p."}, "notes": ["Our DFT code projects the states on free atoms' orbitals, made orthogonal by Löwdin's method, and our own script averages over energy, so counts and shares are approximate.", "A shell's centre is the mean energy of the middle 80% of its filled states, over all its element's atoms, and its marks are the means around their 10% and 90% points. Its count includes its share of the bonds, so a formally empty shell has one too.", "Energies are from the Fermi level, and states are counted down to −12 eV, or −17 for La 5d, Si 3p, Sb 5s and Sb 5p. A shell may have gaps between its marks, so its centre is a mean and needn't be a level. Weight in a distant band can pull a mark far out, and the centre too.", "Densities of states are of both spins, and are converged to about 5%, except beside narrow peaks and in dips. Those at the Fermi level are averaged over about 0.1 eV, so beside a steep edge they take in its tail.", "The rest of the states lies in shells that aren't named, such as most elements' outer s, or in no orbital, as between the atoms. Most metals' empty p shells aren't projected on, so their neighbours' counts and shares take in part of that weight.", "The d shell of La is wide enough to take in part of the neighbours' states, so its weight in the filled states and at the Fermi level can be too high.", "The f shell of La is empty in the free atom, so its count is mixed in from other states, and its weight in the filled states and at the Fermi level depends much on the projection.", "These states are calculated without spin–orbit coupling, which would split Sb 5p.", "The remaining notes are on the crystal's structure and ground state.", "r²SCAN can give a metal moments that are too large, or that the real one lacks, and can choose the wrong order."], "structure": {"cell": {"a": 9.381, "c": 6.678}, "sites": [["La", "3f", 0.2634, 0, 0], ["La", "3g", 0.7365, 0, 0.5], ["La", "4h", "1/3", "2/3", 0.2388], ["Si", "3f", 0.6222, 0, 0], ["Sb", "3g", 0.3837, 0, 0.5]], "relaxed_in": "r²SCAN", "starting_structure": "a guess, made by putting other elements into another crystal's structure, and relaxing or resizing it with learned potentials"}, "values": {"filled_shells": {"La 5d": {"electrons_per_atom": 2.1, "centre_eV": -1.71, "lower_mark_eV": null, "upper_mark_eV": -0.3}, "La 4f": {"electrons_per_atom": 0.1, "centre_eV": -1.42, "lower_mark_eV": -3.8, "upper_mark_eV": -0.2}, "Si 3p": {"electrons_per_atom": 3.0, "centre_eV": -1.54, "lower_mark_eV": -2.8, "upper_mark_eV": -0.9}, "Sb 5s": {"electrons_per_atom": 1.5, "centre_eV": -9.39, "lower_mark_eV": -9.6, "upper_mark_eV": -8.8}, "Sb 5p": {"electrons_per_atom": 3.6, "centre_eV": -2.71, "lower_mark_eV": -3.4, "upper_mark_eV": -1.4}}, "states_at_the_fermi_level_per_eV_per_atom": 0.72, "mean_states_per_eV_per_atom_in_ranges_from_the_fermi_level": {"−1.5 to 0 eV": 0.77, "−0.3 to 0 eV": 0.62, "0 to 0.3 eV": 0.93, "0 to 1.5 eV": 1.19}, "shares_at_the_fermi_level_percent": {"La 5d": 78, "La 4f": 7, "Si 3p": 4, "Sb 5p": 2, "the rest": 9}, "states_at_the_fermi_level_per_eV_per_atom_of_its_element": {"La 5d": 0.9, "La 4f": 0.075, "Si 3p": 0.15, "Sb 5s": 0.01, "Sb 5p": 0.093}}, "ground_state": {"method": "r²SCAN", "program": "our DFT code", "energy_above_hull_meV_per_atom": 62, "magnetic_order": "ferromagnetic"}, "notes_on_the_results": {"notes": ["Part of La 5d lies far down, among the s bands, which pull its lower mark down to −5.5 eV, so that isn't given as a value.", "Within 1.5 eV of the Fermi level the density of states, per eV and atom and averaged over about 0.1 eV, is highest (2.30) at the upper end of that range. Within 1.5 eV of the Fermi level it is lowest (0.53) at −0.45 eV."]}, "run_times": {"this_property": ["Our DFT code, r²SCAN single point with density of states (16 atoms, 150 k-points, 640-point k-mesh for the density of states, spin-polarised): 3.0 min on 16 vCPUs (AMD EPYC)."]}}